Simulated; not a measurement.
{"material": "amorphous Si₈₃Y₁₁Al₆ oxide", "family": "silicate, aluminate and oxynitride glasses", "design": {"Al": 6, "Mg": 0, "Sr": 0, "La": 0, "Y": 11, "Sc": 0, "Ta": 0, "Ti": 0, "nitrogen": 0}, "nominal_atomic_percent": {"Si": 28.47, "Y": 3.77, "Al": 2.06, "O": 65.69}, "method": "One small cell of this glass, which a learned potential quenched from the melt. r²SCAN in the DFT code relaxed the atoms without spin, in a cell whose volume the potential had set, and HSE06 was run on the result. A gap lies between a cell's highest filled and lowest empty levels at Γ, so tail and defect states count. The formation energy is from the elements' crystals and O₂ and N₂ molecules, with no correction. The quench is many orders of magnitude faster than any real melt's, and the glass has no hydrogen or pores, so a deposited film may be denser or lighter. This composition may crystallise or unmix when it is really melted.", "check_against_measurements": "None of these values has been checked against measurements.", "atoms_in_the_cell": {"Al": 1, "O": 52, "Si": 23, "Y": 3}, "shows_crystalline_order": false, "formation_energy_ev_per_atom": -3.014, "r2scan_gap_ev": 4.877, "hse06_gap_ev": 5.977, "relaxation": {"converged": true, "steps": 9, "energy_change_ev": -0.086, "largest_force_left_ev_per_angstrom": 0.048}, "structure_from_the_learned_potential": {"cubic_cell_side_angstrom": 10.572, "positions_angstrom": {"Al": [[9.788, 8.378, 9.122]], "O": [[4.949, 9.474, 6.495], [2.026, 6.393, 8.784], [9.29, 1.599, 7.977], [4.164, 7.849, 4.433], [3.213, 8.772, 9.167], [3.715, 0.106, 3.594], [2.471, 2.276, 2.823], [0.102, 5.63, 0.79], [0.293, 0.216, 6.452], [10.366, 8.737, 4.857], [3.754, 4.392, 3.204], [7.142, 2.678, 8.98], [0.993, 5.512, 6.551], [7.008, 5.093, 4.956], [2.272, 7.098, 1.26], [3.172, 2.575, 5.329], [3.291, 2.227, 10.219], [7.373, 10.124, 0.697], [3.064, 3.415, 7.871], [6.451, 2.838, 3.839], [7.729, 2.896, 6.282], [1.177, 3.716, 9.896], [4.524, 9.062, 1.61], [0.111, 7.569, 2.553], [10.143, 5.428, 8.765], [0.034, 8.143, 0.008], [6.928, 0.636, 7.225], [6.884, 5.162, 9.842], [2.037, 0.073, 1.47], [4.872, 1.065, 1.47], [6.449, 7.728, 10.502], [8.386, 4.283, 2.865], [0.331, 2.918, 6.414], [8.816, 9.435, 2.853], [5.269, 3.534, 6.276], [9.562, 4.837, 5.117], [5.074, 5.626, 1.067], [8.218, 9.01, 9.056], [3.602, 7.324, 6.96], [1.356, 4.17, 4.344], [1.337, 1.535, 8.461], [8.558, 6.931, 3.834], [6.78, 3.211, 1.075], [8.209, 1.464, 2.404], [4.413, 1.253, 7.451], [1.129, 0.281, 4.008], [10.544, 7.753, 7.726], [2.323, 9.262, 5.763], [4.625, 6.438, 9.159], [9.093, 3.735, 10.456], [5.716, 10.001, 9.124], [6.384, 10.266, 3.16]], "Si": [[2.283, 0.623, 2.939], [3.368, 7.301, 8.566], [8.405, 5.347, 4.143], [2.227, 2.751, 9.122], [6.932, 9.201, 9.993], [0.906, 9.853, 5.282], [0.408, 4.333, 5.634], [6.582, 3.571, 5.342], [3.772, 8.484, 5.843], [0.181, 1.568, 7.299], [7.765, 1.971, 7.626], [5.478, 0.0, 7.541], [5.747, 6.256, 10.3], [0.671, 6.308, 7.908], [7.499, 3.708, 10.194], [7.733, 10.461, 2.259], [3.976, 2.674, 6.741], [9.589, 8.18, 3.536], [2.73, 3.422, 3.994], [4.9, 10.366, 2.509], [7.517, 2.931, 2.571], [0.688, 7.138, 1.104], [10.43, 4.616, 10.148]], "Y": [[3.97, 7.003, 2.473], [4.354, 3.206, 1.385], [3.498, 10.387, 10.505]]}}, "structure_relaxed_by_dft": {"cubic_cell_side_angstrom": 10.572, "positions_angstrom": {"Al": [[9.78, 8.342, 9.116]], "O": [[4.934, 9.489, 6.504], [2.014, 6.404, 8.81], [9.294, 1.627, 7.977], [4.136, 7.87, 4.442], [3.216, 8.742, 9.215], [3.703, 0.098, 3.608], [2.483, 2.27, 2.826], [0.122, 5.611, 0.82], [0.257, 0.212, 6.448], [10.358, 8.736, 4.843], [3.793, 4.358, 3.231], [7.148, 2.688, 8.972], [1.011, 5.52, 6.57], [7.025, 5.087, 4.933], [2.289, 7.074, 1.267], [3.154, 2.546, 5.346], [3.26, 2.223, 10.213], [7.325, 10.096, 0.717], [3.073, 3.426, 7.864], [6.468, 2.826, 3.831], [7.723, 2.905, 6.28], [1.166, 3.739, 9.839], [4.521, 9.088, 1.627], [0.136, 7.589, 2.543], [10.127, 5.508, 8.793], [0.058, 8.104, 10.552], [6.933, 0.643, 7.222], [6.88, 5.157, 9.83], [2.02, 0.051, 1.488], [4.849, 1.082, 1.497], [6.434, 7.714, 10.466], [8.424, 4.244, 2.88], [0.341, 2.931, 6.406], [8.799, 9.406, 2.826], [5.262, 3.538, 6.247], [9.586, 4.844, 5.121], [5.072, 5.629, 1.062], [8.229, 9.022, 9.067], [3.58, 7.334, 6.967], [1.397, 4.199, 4.348], [1.339, 1.543, 8.434], [8.576, 6.909, 3.801], [6.802, 3.22, 1.076], [8.21, 1.442, 2.39], [4.424, 1.267, 7.466], [1.116, 0.284, 4.013], [10.563, 7.785, 7.705], [2.299, 9.267, 5.787], [4.611, 6.396, 9.146], [9.102, 3.751, 10.429], [5.716, 10.004, 9.123], [6.374, 10.281, 3.187]], "Si": [[2.279, 0.611, 2.946], [3.368, 7.29, 8.574], [8.431, 5.335, 4.138], [2.22, 2.757, 9.102], [6.923, 9.196, 9.989], [0.894, 9.856, 5.278], [0.439, 4.348, 5.635], [6.582, 3.576, 5.326], [3.752, 8.496, 5.854], [0.183, 1.58, 7.278], [7.764, 1.977, 7.619], [5.481, 0.003, 7.546], [5.731, 6.243, 10.285], [0.677, 6.339, 7.912], [7.509, 3.717, 10.187], [7.706, 10.44, 2.268], [3.979, 2.673, 6.741], [9.599, 8.176, 3.52], [2.749, 3.399, 4.003], [4.893, 10.384, 2.537], [7.537, 2.91, 2.568], [0.708, 7.128, 1.101], [10.434, 4.649, 10.138]], "Y": [[3.972, 7.014, 2.49], [4.32, 3.201, 1.384], [3.475, 10.369, 10.537]]}}, "run_times": ["a learned potential's quench at 7 K/ps in LAMMPS, 4 melts to a run, 4 runs (400 to 402 atoms): 3,350 to 5,292 s each on 4 vCPUs (AMD EPYC, Intel Xeon).", "a learned potential's quench of 6 small cells in LAMMPS (79 atoms): 256 s on 4 vCPUs (AMD EPYC).", "r²SCAN relaxation, 6 runs (79 to 81 atoms): 33 to 107 s each on 16 vCPUs (AMD EPYC).", "r²SCAN single point, 6 runs (79 to 81 atoms): 7 to 21 s each on 16 vCPUs (AMD EPYC, Intel Xeon).", "HSE06 single point, 6 runs (79 to 81 atoms): 12 to 33 s each on 16 vCPUs (AMD EPYC, Intel Xeon)."]}